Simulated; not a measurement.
{"formula": "NbPd2Au2", "space_group": "C2/m", "property": "plasma frequency and Fermi velocity", "method": {"name": "r²SCAN", "program": "The DFT code and BoltzTraP2 26.3.1", "known_error": "In our tests on 28 metals, its plasma frequencies missed the measured ones by 13% in the median and were mostly too high, most of all in the magnets Fe and FeSn, at 1.7 and 2.6 times the measured."}, "notes": ["BoltzTraP2 interpolated the bands from 694 irreducible k-points. The sums over the Fermi surface are at 300 K, without spin–orbit coupling. The plasma frequency is Drude's, unscreened. All electrons are taken to have one mean free path λ, which isn't calculated. Correlations that make electrons heavier are left out."], "values": {"plasma_frequency_eV": 3.41, "rms_fermi_velocity_1e5_m_per_s": 4.43, "resistivity_times_mean_free_path_1e-16_ohm_m2": 19.9, "lowest_plasma_frequency_eV": 3.04, "highest_plasma_frequency_eV": 3.82, "resistivity_times_mean_free_path_along_best_axis_1e-16_ohm_m2": 15.9, "resistivity_times_mean_free_path_along_worst_axis_1e-16_ohm_m2": 24.9}, "structure": {"cell": {"a": 8.929, "b": 3.947, "c": 6.363, "beta": 133.86}, "sites": [["Nb", "2a", 0, 0, 0], ["Pd", "4i", 0.3963, 0, 0.1873], ["Au", "4i", 0.2017, 0, 0.6025]], "relaxed_in": "r²SCAN", "starting_structure": "a guess, made by putting other elements into another crystal's structure, and relaxing or resizing it with learned potentials"}, "ground_state": {"method": "r²SCAN", "program": "dft", "energy_above_hull_meV_per_atom": 0, "magnetic_order": "none"}, "notes_on_the_results": {"notes": ["The plasma frequency is 3.82 eV along b, 3.33 at 6° from the normal to the ab plane and 3.04 at 6° from a, with a root mean square of 3.41. On their own k-mesh, these sums have 0.37 states per eV and atom at the Fermi level.", "The resistivity times λ is 15.9 × 10⁻¹⁶ Ω m² along b, 20.9 at 5° from the normal to the ab plane and 24.9 at 5° from a, with a harmonic mean of 19.9."]}, "run_times": {"this_property": ["r²SCAN single point with band energies, 2 runs (5 atoms, 560 k-points): 21 s (bands at 248 k-points) and 23 s (bands at 320 k-points) on 4 vCPUs (AMD EPYC).", "r²SCAN single point with band energies (5 atoms, 560 k-points, bands at 694 k-points): 9 s on 16 vCPUs (AMD EPYC).", "BoltzTraP2, band interpolation and Boltzmann transport, 2 runs (5 atoms, 3 bands): 3 s (248 irreducible k-points) and 4 s (694 irreducible k-points) on 4 vCPUs (AMD EPYC).", "Together these used 5.8 vCPU-minutes."]}}